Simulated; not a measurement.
{"series": "The wires of CoAl (CsCl type) along [100]", "what_changes": "the diameter, and with it the cross-section's shape and any surplus element", "about": "These values are gathered from the members' own records, and the series may have further members that aren't given here. A pair of members is compared in the methods that have both. The methods disagree on it if two put it in opposite orders, each by more than any stated margin, and it's otherwise too close to tell if one is within that margin. Signs are counted likewise. A percentage is null where the mean size is within the margin. Agreement between methods doesn't show that they're right.", "quantities": [{"quantity": "the ballistic conductance per area along [100], in 1/(fΩ m²)", "methods_and_checks": ["Plane-wave DFT in VASP, for perfect, free-standing cuts through the crystal, relaxed in PBEsol in their shortest repeat, and scaled to each other method's lattice. Sizes are nominal. The ballistic conductance counts the open channels at 300 K, and isn't a resistivity. It hasn't been checked against measurements."], "members": [{"member": "0.45 nm, of Al2Co2", "PBEsol": 1.29, "r²SCAN": 1.18, "RPBE": 1.15}, {"member": "0.55 nm, of Al3Co3", "note": "Its moments gain only 13 meV, on few k-points, and weren't checked on denser ones, which removed some such gains in other wires.", "PBEsol": 1.04, "RPBE": 0.975}, {"member": "0.78 nm, of Al6Co6", "PBEsol": 1.14, "r²SCAN": 1.05, "RPBE": 1.08}, {"member": "0.96 nm, of Al9Co9", "PBEsol": 0.744, "r²SCAN": 0.732, "RPBE": 0.689}, {"member": "1.27 nm, of Al16Co16", "note": "In r²SCAN two starts ended in different states of the spins. ", "PBEsol": 0.61, "r²SCAN": 0.619, "RPBE": 0.577}, {"member": "1.74 nm, of Al30Co30", "note": "In RPBE two starts ended in different states of the spins. ", "PBEsol": 0.564, "r²SCAN": 0.459, "RPBE": 0.525}, {"member": "2.11 nm, of Al44Co44", "note": "In PBEsol and r²SCAN two starts ended in different states of the spins. ", "PBEsol": 0.54, "r²SCAN": 0.51, "RPBE": 0.513}], "agreement": {"margin": 0.01, "all methods": {"on_each_member's_sign": {"agree": 7, "disagree": 0}, "on_each_pair's_order": {"agree": 20, "disagree": 1}}, "RPBE against PBEsol": {"on_each_member's_sign": {"agree": 7, "disagree": 0}, "on_each_pair's_order": {"agree": 21, "disagree": 0}, "mean_difference": -0.0599, "mean_absolute_difference_as_percent_of_the_mean_size": 7.1, "mean_absolute_difference_in_changes_between_members_as_percent_of_their_mean_size": 11.1}, "r²SCAN against PBEsol": {"on_each_member's_sign": {"agree": 6, "disagree": 0}, "on_each_pair's_order": {"agree": 14, "disagree": 1}, "mean_difference": -0.0563, "mean_absolute_difference_as_percent_of_the_mean_size": 7.3, "mean_absolute_difference_in_changes_between_members_as_percent_of_their_mean_size": 16.6}}}, {"quantity": "the excess energy over the bulk and any surplus element, for the nominal surface, in J/m²", "methods_and_checks": ["Plane-wave DFT in VASP, for perfect, free-standing cuts through the crystal, relaxed in PBEsol in their shortest repeat, and scaled to each other method's lattice. Sizes are nominal. The ballistic conductance counts the open channels at 300 K, and isn't a resistivity. It hasn't been checked against measurements."], "members": [{"member": "0.45 nm, of Al2Co2", "PBEsol": 2.94, "r²SCAN": 2.77, "RPBE": 2.35}, {"member": "0.55 nm, of Al3Co3", "note": "Its moments gain only 13 meV, on few k-points, and weren't checked on denser ones, which removed some such gains in other wires.", "PBEsol": 2.97, "RPBE": 2.41}, {"member": "0.78 nm, of Al6Co6", "PBEsol": 2.86, "r²SCAN": 2.86, "RPBE": 2.33}, {"member": "0.96 nm, of Al9Co9", "PBEsol": 2.89, "r²SCAN": 2.73, "RPBE": 2.33}, {"member": "1.27 nm, of Al16Co16", "note": "In r²SCAN two starts ended in different states of the spins. ", "PBEsol": 2.83, "r²SCAN": 2.61, "RPBE": 2.27}, {"member": "1.74 nm, of Al30Co30", "note": "In RPBE two starts ended in different states of the spins. ", "PBEsol": 2.77, "r²SCAN": 2.6, "RPBE": 2.23}, {"member": "2.11 nm, of Al44Co44", "note": "In PBEsol and r²SCAN two starts ended in different states of the spins. ", "PBEsol": 2.83, "r²SCAN": 2.59, "RPBE": 2.28}], "agreement": {"margin": 0.03, "all methods": {"on_each_member's_sign": {"agree": 7, "disagree": 0}, "on_each_pair's_order": {"agree": 12, "disagree": 1, "too_close_to_tell": 8}}, "RPBE against PBEsol": {"on_each_member's_sign": {"agree": 7, "disagree": 0}, "on_each_pair's_order": {"agree": 14, "disagree": 0, "too_close_to_tell": 7}, "mean_difference": -0.556, "mean_absolute_difference_as_percent_of_the_mean_size": 19.4, "mean_absolute_difference_in_changes_between_members_as_percent_of_their_mean_size": 26.1}, "r²SCAN against PBEsol": {"on_each_member's_sign": {"agree": 6, "disagree": 0}, "on_each_pair's_order": {"agree": 8, "disagree": 1, "too_close_to_tell": 6}, "mean_difference": -0.16, "mean_absolute_difference_as_percent_of_the_mean_size": 5.6, "mean_absolute_difference_in_changes_between_members_as_percent_of_their_mean_size": 130.2}}}]}